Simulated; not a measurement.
{"material": "Pnma TcP₃(100) on F-43m AlAs(111)A", "family": "junctions of semiconductors and insulators", "design": {"substrate": "AlAs", "film": "TcP3", "fit": 1}, "method": "One abrupt interface between two stoichiometric slabs in vacuum, at 0 K, with the film strained to the substrate. Indices are on the axes of each space group's standard setting. Each crystal was relaxed beforehand in r²SCAN+rVV10 in VASP. The learned potential PET-MAD ranked its faces and endings, and with D3 chose the arrangement, and but for magnetic metals and some other magnets set the film's thinning and inner displacements and each slab's far face, which DFT holds as they are. r²SCAN+rVV10 in our DFT code (PAW, 480 eV, dipole correction) relaxed up to 6 Å on each side of the interface, and the same atoms of each slab alone, for up to three pairs of endings. The values are those of the pair with the highest work of separation less the cost of its two cuts, which is the potential's less what the bare slabs gain in DFT. Band edges are those of the unstrained bulk crystals in HSE06, plus any spin–orbit shift from r²SCAN in VASP, lined up by the atoms' potentials in each slab's middle, and followed to the interface along any field there.", "check_against_measurements": {"summary": "The valence offsets were compared with published measurements on 103 pairs, whatever face was measured, and the conduction offsets on 40, many of them derived from measured gaps. They were 0.91 and 0.93 eV off (root mean square). Half of the valence offsets were within 0.38 eV, but 19 missed by over 1 eV, and the worst by 3.9 eV. Sorted afterwards, those with a face that is said to be made neutral by a partly filled plane, or with a warning of a field, did no better than predicting no change, and those with a gap of over 6 eV were about 1.2 eV off. The work and the dipole are unchecked. About a fifth of the library was added after this comparison: most of its magnets, ordered alloys and semimetals, every crystal of over 24 atoms, and those with Pr, Nd or a noble gas.", "properties": {"valence offset": {"bar": "missed, with a mean error in a change of 0.92 eV, against a bar of 0.35 and 1.76 for predicting no change", "least_change_taken_as_resolved": "0.95 eV"}, "conduction offset": {"bar": "missed, with a mean error in a change of 0.70 eV, against a bar of 0.35 and 1.42 for predicting no change", "least_change_taken_as_resolved": "0.95 eV"}}}, "known_limit": "Our DFT code often warns that a k-mesh, which is shifted off Γ, lacks the crystal's symmetry. For 107 bulk crystals with that warning, the HSE06 gaps were within 0.1 eV of VASP's. Its effect on the slabs is untested.", "warnings": ["Nothing tests how far the two crystals would react in time, or whether this interface could be grown. Other faces, endings or oxygen contents can give very different values."], "caution": "Some of these results are doubtful; see the notes after them.", "substrate": {"formula": "AlAs", "space_group": "F-43m", "lattice_lengths_A": [5.667, 5.667, 5.667], "face": "(111)A", "cells_in_the_ending": 4, "outer_planes_before_relaxing": "As, Al₄ at 2.5 Å", "on_the_relaxed_bare_face": "each element's outermost atom lies at a depth of 0.0 Å for As and 1.6 Å for Al", "hse06_gap_eV": 1.98, "r2scan_rvv10_gap_without_spin_orbit_coupling_eV": 1.76, "spin_orbit_coupling_included": true, "bare_ionisation_energy_eV": 6.05, "bare_electron_affinity_eV": 4.07}, "film": {"formula": "TcP3", "space_group": "Pnma", "lattice_lengths_A": [15.343, 3.106, 5.129], "face": "(100)", "cells_in_the_ending": 1, "outer_planes_before_relaxing": "P, Tc at 0.9 Å, P at 1.4 Å, P at 3.0 Å", "on_the_relaxed_bare_face": "each element's outermost atom lies at a depth of 0.0 Å for P and 1.0 Å for Tc", "note": "The lattice lengths are the unstrained crystal's, and the bare levels the strained film's.", "hse06_gap_eV": 0.95, "r2scan_rvv10_gap_without_spin_orbit_coupling_eV": 0.52, "spin_orbit_coupling_included": true, "bare_ionisation_energy_eV": 5.56, "bare_electron_affinity_eV": 4.61}, "fit": "7 cells of TcP₃(100) on 8 of AlAs(111)A, with [02-1] along [10-1], in 111.3 Å² and 280 atoms; the film is strained by +2.3% and −2.5% in the plane and −0.2% along its normal", "values": {"valence_offset_eV": 0.34, "conduction_offset_eV": -0.69, "work_of_separation_J_per_m2": 1.16, "shortest_distance_across_A": 2.25, "interface_dipole_eV": -0.15, "alignment": "straddling (type I), with the lower conduction edge in TcP₃ and the higher valence edge in TcP₃"}, "standard_errors": {}, "definitions": {"valence_offset_eV": "The film's valence edge less the substrate's.", "conduction_offset_eV": "The film's conduction edge less the substrate's.", "work_of_separation_J_per_m2": "The energy to part the interface into two relaxed slabs, with the film still strained.", "shortest_distance_across_A": "The shortest distance between an atom of the substrate and one of the film.", "interface_dipole_eV": "How far joining raises the film's levels against the substrate's, from where a common vacuum level puts them."}, "search": ["the learned potential PET-MAD, with D3's dispersion, relaxed 32 placings of 2 pairs of endings, and has a work of separation of 1.37 J/m² for this one", "AlAs(111)A is made neutral by a partly filled outer plane, and ends, before relaxing and in 4 cells of its face, in As, Al₄ at 2.5 Å", "TcP₃ ends, before relaxing and in one cell of its face, in P, Tc at 0.9 Å, P at 1.4 Å, P at 3.0 Å"], "other_endings": ["in the same DFT with AlAs ending in Al₃, As₄ at 0.8 Å, which ranks 0.07 J/m² behind: valence offset +0.27 eV, conduction offset −0.76 eV, dipole +0.81 eV and work of separation 0.93 J/m², with a bare ionisation energy of 5.02 eV for AlAs and P–Al nearest across (its joined cell's furthest atom, of Al, moved 0.67 Å)"], "bonding": "shortest distance across 2.25 Å (P–As, the film's atom first); contacts within 1.17 times their covalent radii and 0.7 Å of both atoms' shortest: P–As 3.6 per nm² at 2.25–2.61 Å, Tc–As 2.7 per nm² at 2.37–2.57 Å, P–Al 3.6 per nm² at 2.41–2.56 Å, Tc–Al 1.8 per nm² at 2.77–2.85 Å", "structure": {"cell_A": [[8.015, 0.0, 0.0], [0.0, 13.882, 0.0], [0.0, 0.0, 60.48]], "symbols": "As As As Al Al Al Al As As As As Al Al Al Al As As As As Al Al Al Al As As As As Al Al Al Al As As As As Al Al Al Al As As As As Al Al Al Al As As As As Al Al Al Al As As As As Al Al Al Al As As As As Al Al Al Al As As As As Al Al Al Al As As As As Al Al Al Al As As As As Al Al Al Al As As As As Al Al Al Al As As As As Al Al Al Al As P Tc P P P P Tc P P Tc P P P P Tc P P Tc P P P P Tc P P Tc P P P P Tc P P Tc P P P P Tc P P Tc P P P P Tc P P Tc P P P P Tc P P Tc P P P P Tc P P Tc P P P P Tc P P Tc P P P P Tc P P Tc P P P P Tc P P Tc P P P P Tc P P Tc P P P P Tc P P Tc P P P P Tc P P Tc P P P P Tc P P Tc P P P P Tc P P Tc P P P P Tc P P Tc P P P P Tc P P Tc P P P P Tc P P Tc P P P P Tc P P Tc P P P P Tc P", "substrate_atoms": 112, "positions_from_the_learned_potential_A": [[4.05, 2.34, 7.93], [6.01, 5.73, 7.93], [7.97, 2.34, 7.93], [0.44, 0.26, 9.01], [2.0, 2.97, 9.01], [3.57, 0.25, 9.01], [6.01, 3.48, 8.98], [6.01, 3.47, 11.45], [4.02, 13.87, 11.42], [2.0, 3.5, 11.41], [8.0, 13.87, 11.42], [2.0, 1.16, 12.24], [4.02, 4.62, 12.23], [6.01, 1.18, 12.23], [8.0, 4.62, 12.23], [0.0, 4.63, 14.7], [6.01, 1.16, 14.7], [4.01, 4.63, 14.7], [2.0, 1.16, 14.7], [4.01, 2.31, 15.51], [6.01, 5.78, 15.51], [0.0, 2.31, 15.51], [2.0, 5.78, 15.51], [2.0, 5.78, 17.97], [0.0, 2.31, 17.97], [6.01, 5.78, 17.97], [4.01, 2.31, 17.97], [6.01, 3.47, 18.79], [4.01, 0.0, 18.79], [2.0, 3.47, 18.79], [0.0, 0.0, 18.79], [0.0, 0.0, 21.24], [2.0, 3.47, 21.24], [4.01, 0.0, 21.24], [6.01, 3.47, 21.24], [0.0, 4.63, 22.06], [6.01, 1.16, 22.06], [4.01, 4.63, 22.06], [2.0, 1.16, 22.06], [2.0, 1.16, 24.51], [4.01, 4.63, 24.51], [6.01, 1.16, 24.51], [0.0, 4.63, 24.51], [1.98, 5.76, 25.26], [0.01, 2.33, 25.3], [6.05, 5.78, 25.36], [3.99, 2.32, 25.45], [3.9, 2.35, 28.04], [6.2, 5.75, 27.86], [0.07, 2.37, 27.72], [2.0, 5.66, 27.66], [7.99, 13.85, 27.96], [1.86, 3.53, 29.12], [0.23, 7.07, 28.63], [6.06, 3.38, 28.67], [3.62, 7.08, 30.15], [0.04, 9.28, 7.93], [2.0, 12.67, 7.93], [3.96, 9.28, 7.93], [4.45, 7.2, 9.01], [6.01, 9.92, 9.01], [7.58, 7.19, 9.01], [2.0, 10.42, 8.98], [2.0, 10.41, 11.45], [0.02, 6.93, 11.42], [6.01, 10.44, 11.41], [3.99, 6.93, 11.42], [6.01, 8.1, 12.24], [0.01, 11.56, 12.23], [2.0, 8.12, 12.23], [3.99, 11.56, 12.23], [4.01, 11.57, 14.7], [2.0, 8.1, 14.7], [0.0, 11.57, 14.7], [6.01, 8.1, 14.7], [0.0, 9.25, 15.51], [2.0, 12.72, 15.51], [4.01, 9.25, 15.51], [6.01, 12.72, 15.51], [6.01, 12.72, 17.97], [4.01, 9.25, 17.97], [2.0, 12.72, 17.97], [8.01, 9.25, 17.97], [2.0, 10.41, 18.79], [0.0, 6.94, 18.79], [6.01, 10.41, 18.79], [4.01, 6.94, 18.79], [4.01, 6.94, 21.24], [6.01, 10.41, 21.24], [0.0, 6.94, 21.24], [2.0, 10.41, 21.24], [4.01, 11.57, 22.06], [2.0, 8.1, 22.06], [0.0, 11.57, 22.06], [6.01, 8.1, 22.06], [6.01, 8.1, 24.51], [0.0, 11.57, 24.51], [2.0, 8.1, 24.51], [4.01, 11.57, 24.51], [5.99, 12.72, 25.26], [4.01, 9.29, 25.3], [2.02, 12.7, 25.31], [0.0, 9.27, 25.37], [0.04, 9.37, 27.86], [1.99, 12.54, 27.74], [4.0, 9.36, 27.73], [5.86, 12.72, 27.67], [4.08, 6.93, 27.84], [5.99, 10.48, 28.69], [3.84, 13.83, 28.63], [2.06, 10.31, 29.06], [7.69, 13.68, 30.28], [4.38, 12.29, 52.55], [4.48, 10.09, 51.67], [5.6, 13.69, 51.35], [5.13, 10.83, 49.69], [5.0, 13.0, 49.32], [4.5, 10.11, 47.7], [5.66, 13.76, 47.21], [5.66, 11.46, 46.36], [2.8, 10.47, 45.01], [5.09, 10.79, 44.16], [5.08, 13.09, 43.67], [4.41, 9.97, 42.05], [5.69, 13.76, 41.66], [5.02, 10.65, 40.04], [5.0, 12.95, 39.55], [7.29, 13.26, 38.7], [4.44, 12.27, 37.35], [4.43, 9.98, 36.5], [5.59, 13.62, 36.0], [5.08, 10.76, 34.34], [4.98, 12.91, 33.99], [4.47, 10.02, 32.28], [5.82, 13.57, 31.98], [5.78, 11.37, 31.03], [6.67, 10.31, 52.55], [6.77, 8.1, 51.67], [7.89, 11.7, 51.35], [7.42, 8.85, 49.69], [7.29, 11.01, 49.32], [6.79, 8.12, 47.7], [7.95, 11.77, 47.21], [7.95, 9.48, 46.36], [5.09, 8.49, 45.01], [7.38, 8.8, 44.16], [7.37, 11.1, 43.67], [6.7, 7.99, 42.05], [7.98, 11.78, 41.66], [7.31, 8.67, 40.04], [7.29, 10.97, 39.55], [1.57, 11.28, 38.7], [6.73, 10.29, 37.35], [6.72, 7.99, 36.5], [7.88, 11.65, 36.02], [7.45, 8.8, 34.44], [7.26, 10.93, 34.04], [6.79, 8.07, 32.47], [7.99, 11.77, 32.02], [7.82, 9.56, 31.18], [2.1, 0.39, 52.55], [2.19, 12.07, 51.67], [3.31, 1.79, 51.35], [2.84, 12.81, 49.69], [2.71, 1.1, 49.32], [2.21, 12.09, 47.7], [3.37, 1.86, 47.21], [3.37, 13.45, 46.36], [0.51, 12.46, 45.01], [2.8, 12.77, 44.16], [2.79, 1.19, 43.67], [2.12, 11.95, 42.05], [3.4, 1.87, 41.66], [2.73, 12.63, 40.04], [2.72, 1.05, 39.55], [5.0, 1.37, 38.7], [2.15, 0.37, 37.35], [2.14, 11.96, 36.5], [3.33, 1.73, 36.03], [2.82, 12.72, 34.27], [2.74, 1.04, 34.0], [2.3, 12.05, 32.11], [3.18, 1.85, 32.0], [3.61, 13.58, 31.02], [5.53, 4.36, 52.55], [5.63, 2.15, 51.67], [6.74, 5.76, 51.35], [6.28, 2.9, 49.69], [6.15, 5.06, 49.32], [5.65, 2.17, 47.7], [6.81, 5.82, 47.21], [6.81, 3.53, 46.36], [3.94, 2.54, 45.01], [6.24, 2.85, 44.16], [6.22, 5.15, 43.67], [5.55, 2.04, 42.05], [6.83, 5.83, 41.66], [6.16, 2.72, 40.04], [6.15, 5.02, 39.55], [0.42, 5.33, 38.7], [5.58, 4.34, 37.35], [5.58, 2.05, 36.5], [6.73, 5.69, 36.01], [6.22, 2.78, 34.32], [6.08, 4.94, 34.02], [5.57, 2.07, 32.25], [6.72, 5.71, 32.05], [6.75, 3.53, 31.01], [7.82, 2.37, 52.55], [7.92, 0.17, 51.67], [1.02, 3.77, 51.35], [0.55, 0.92, 49.69], [0.42, 3.08, 49.32], [7.94, 0.19, 47.7], [1.08, 3.84, 47.21], [1.08, 1.55, 46.36], [6.23, 0.56, 45.01], [0.51, 0.87, 44.16], [0.5, 3.17, 43.67], [7.84, 0.06, 42.05], [1.11, 3.85, 41.66], [0.44, 0.73, 40.04], [0.43, 3.04, 39.55], [2.71, 3.35, 38.7], [7.87, 2.36, 37.35], [7.87, 0.06, 36.5], [1.0, 3.73, 36.0], [0.63, 0.97, 34.6], [0.37, 3.06, 33.98], [7.91, 0.1, 32.84], [1.0, 3.69, 31.81], [0.99, 1.36, 31.43], [3.24, 6.34, 52.55], [3.34, 4.14, 51.67], [4.45, 7.74, 51.35], [3.99, 4.88, 49.69], [3.86, 7.05, 49.32], [3.36, 4.16, 47.7], [4.52, 7.81, 47.21], [4.52, 5.51, 46.36], [1.66, 4.53, 45.01], [3.95, 4.84, 44.16], [3.93, 7.14, 43.67], [3.26, 4.02, 42.05], [4.54, 7.82, 41.66], [3.87, 4.7, 40.04], [3.86, 7.0, 39.55], [6.15, 7.31, 38.7], [3.29, 6.32, 37.35], [3.29, 4.03, 36.5], [4.44, 7.68, 36.07], [3.92, 4.8, 34.42], [3.84, 6.97, 34.11], [3.22, 4.1, 32.43], [4.61, 7.76, 32.2], [4.52, 5.43, 31.33], [0.95, 8.32, 52.55], [1.05, 6.12, 51.67], [2.16, 9.72, 51.35], [1.7, 6.87, 49.69], [1.57, 9.03, 49.32], [1.07, 6.14, 47.7], [2.23, 9.79, 47.21], [2.23, 7.5, 46.36], [7.38, 6.51, 45.01], [1.66, 6.82, 44.16], [1.64, 9.12, 43.67], [0.97, 6.01, 42.05], [2.25, 9.8, 41.66], [1.58, 6.68, 40.04], [1.57, 8.98, 39.55], [3.86, 9.3, 38.7], [1.0, 8.3, 37.35], [1.0, 6.01, 36.5], [2.17, 9.65, 35.97], [1.66, 6.81, 34.33], [1.57, 8.98, 33.92], [1.01, 6.02, 32.3], [2.1, 9.74, 31.76], [1.5, 7.56, 30.78]], "relaxed_positions_A": [[4.05, 2.34, 7.93], [6.01, 5.73, 7.93], [7.97, 2.34, 7.93], [0.44, 0.26, 9.01], [2.0, 2.97, 9.01], [3.57, 0.25, 9.01], [6.01, 3.48, 8.98], [6.01, 3.47, 11.45], [4.02, 13.87, 11.42], [2.0, 3.5, 11.41], [8.0, 13.87, 11.42], [2.0, 1.16, 12.24], [4.02, 4.62, 12.23], [6.01, 1.18, 12.23], [8.0, 4.62, 12.23], [0.0, 4.63, 14.7], [6.01, 1.16, 14.7], [4.01, 4.63, 14.7], [2.0, 1.16, 14.7], [4.01, 2.31, 15.51], [6.01, 5.78, 15.51], [0.0, 2.31, 15.51], [2.0, 5.78, 15.51], [2.0, 5.78, 17.97], [0.0, 2.31, 17.97], [6.01, 5.78, 17.97], [4.01, 2.31, 17.97], [6.01, 3.47, 18.79], [4.01, 0.0, 18.79], [2.0, 3.47, 18.79], [0.0, 0.0, 18.79], [0.0, 0.0, 21.24], [2.0, 3.47, 21.24], [4.01, 0.0, 21.24], [6.01, 3.47, 21.24], [0.0, 4.63, 22.06], [6.01, 1.16, 22.06], [4.01, 4.63, 22.06], [2.0, 1.16, 22.06], [2.0, 1.16, 24.51], [4.01, 4.63, 24.51], [6.01, 1.16, 24.51], [0.0, 4.63, 24.51], [1.99, 5.77, 25.27], [0.01, 2.33, 25.31], [6.05, 5.78, 25.37], [3.99, 2.32, 25.47], [3.86, 2.38, 28.06], [6.17, 5.73, 27.9], [0.03, 2.37, 27.75], [1.97, 5.68, 27.69], [7.98, 13.84, 27.97], [1.79, 3.56, 29.14], [0.17, 7.1, 28.58], [6.03, 3.35, 28.73], [3.49, 7.11, 30.24], [0.04, 9.28, 7.93], [2.0, 12.67, 7.93], [3.96, 9.28, 7.93], [4.45, 7.2, 9.01], [6.01, 9.92, 9.01], [7.58, 7.19, 9.01], [2.0, 10.42, 8.98], [2.0, 10.41, 11.45], [0.02, 6.93, 11.42], [6.01, 10.44, 11.41], [3.99, 6.93, 11.42], [6.01, 8.1, 12.24], [0.01, 11.56, 12.23], [2.0, 8.12, 12.23], [3.99, 11.56, 12.23], [4.01, 11.57, 14.7], [2.0, 8.1, 14.7], [0.0, 11.57, 14.7], [6.01, 8.1, 14.7], [0.0, 9.25, 15.51], [2.0, 12.72, 15.51], [4.01, 9.25, 15.51], [6.01, 12.72, 15.51], [6.01, 12.72, 17.97], [4.01, 9.25, 17.97], [2.0, 12.72, 17.97], [8.01, 9.25, 17.97], [2.0, 10.41, 18.79], [0.0, 6.94, 18.79], [6.01, 10.41, 18.79], [4.01, 6.94, 18.79], [4.01, 6.94, 21.24], [6.01, 10.41, 21.24], [0.0, 6.94, 21.24], [2.0, 10.41, 21.24], [4.01, 11.57, 22.06], [2.0, 8.1, 22.06], [0.0, 11.57, 22.06], [6.01, 8.1, 22.06], [6.01, 8.1, 24.51], [0.0, 11.57, 24.51], [2.0, 8.1, 24.51], [4.01, 11.57, 24.51], [5.98, 12.71, 25.27], [4.01, 9.29, 25.31], [2.02, 12.7, 25.32], [0.01, 9.28, 25.37], [0.04, 9.41, 27.85], [2.02, 12.56, 27.75], [4.01, 9.36, 27.75], [5.83, 12.72, 27.68], [4.06, 6.94, 27.92], [6.0, 10.49, 28.74], [3.85, 13.87, 28.7], [2.08, 10.34, 29.08], [7.7, 13.56, 30.27], [4.34, 12.25, 52.62], [4.44, 10.05, 51.74], [5.55, 13.65, 51.43], [5.09, 10.79, 49.77], [4.96, 12.96, 49.4], [4.46, 10.07, 47.78], [5.62, 13.72, 47.29], [5.62, 11.42, 46.43], [2.75, 10.44, 45.09], [5.05, 10.75, 44.23], [5.03, 13.05, 43.74], [4.36, 9.93, 42.12], [5.64, 13.73, 41.74], [4.97, 10.61, 40.12], [4.96, 12.91, 39.62], [7.25, 13.23, 38.77], [4.39, 12.23, 37.43], [4.39, 9.94, 36.57], [5.55, 13.59, 36.07], [5.07, 10.75, 34.43], [4.97, 12.9, 34.06], [4.45, 10.06, 32.39], [5.88, 13.49, 32.04], [5.79, 11.31, 31.11], [6.63, 10.27, 52.62], [6.73, 8.06, 51.74], [7.84, 11.67, 51.43], [7.38, 8.81, 49.77], [7.25, 10.98, 49.4], [6.75, 8.08, 47.78], [7.91, 11.73, 47.29], [7.91, 9.44, 46.43], [5.04, 8.45, 45.09], [7.34, 8.76, 44.23], [7.32, 11.06, 43.74], [6.65, 7.95, 42.12], [7.93, 11.74, 41.74], [7.26, 8.63, 40.12], [7.25, 10.93, 39.62], [1.52, 11.24, 38.77], [6.68, 10.25, 37.43], [6.68, 7.96, 36.57], [7.84, 11.61, 36.08], [7.42, 8.76, 34.51], [7.25, 10.88, 34.08], [6.8, 8.05, 32.55], [8.04, 11.73, 32.05], [7.79, 9.49, 31.12], [2.05, 0.35, 52.62], [2.15, 12.03, 51.74], [3.26, 1.75, 51.43], [2.8, 12.78, 49.77], [2.67, 1.06, 49.4], [2.17, 12.05, 47.78], [3.33, 1.82, 47.29], [3.33, 13.41, 46.43], [0.47, 12.42, 45.09], [2.76, 12.73, 44.23], [2.74, 1.15, 43.74], [2.07, 11.92, 42.12], [3.35, 1.83, 41.74], [2.68, 12.59, 40.12], [2.67, 1.01, 39.62], [4.96, 1.33, 38.77], [2.1, 0.33, 37.43], [2.1, 11.92, 36.57], [3.29, 1.69, 36.08], [2.82, 12.71, 34.32], [2.7, 1.02, 34.05], [2.35, 12.08, 32.14], [3.06, 1.96, 32.05], [3.67, 13.7, 31.1], [5.48, 4.32, 52.62], [5.58, 2.11, 51.74], [6.7, 5.72, 51.43], [6.23, 2.86, 49.77], [6.1, 5.03, 49.4], [5.6, 2.13, 47.78], [6.76, 5.79, 47.29], [6.76, 3.49, 46.43], [3.9, 2.5, 45.09], [6.19, 2.82, 44.23], [6.18, 5.12, 43.74], [5.51, 2.0, 42.12], [6.79, 5.79, 41.74], [6.12, 2.68, 40.12], [6.1, 4.98, 39.62], [0.38, 5.29, 38.77], [5.54, 4.3, 37.43], [5.53, 2.01, 36.57], [6.69, 5.65, 36.07], [6.16, 2.73, 34.37], [6.04, 4.9, 34.07], [5.47, 1.97, 32.31], [6.7, 5.67, 32.09], [6.69, 3.45, 31.08], [7.77, 2.34, 52.62], [7.87, 0.13, 51.74], [0.97, 3.73, 51.43], [0.51, 0.88, 49.77], [0.38, 3.04, 49.4], [7.89, 0.15, 47.78], [1.04, 3.8, 47.29], [1.04, 1.51, 46.43], [6.19, 0.52, 45.09], [0.47, 0.83, 44.23], [0.45, 3.13, 43.74], [7.8, 0.02, 42.12], [1.06, 3.81, 41.74], [0.39, 0.7, 40.12], [0.38, 3.0, 39.62], [2.67, 3.31, 38.77], [7.83, 2.32, 37.43], [7.82, 0.02, 36.57], [0.96, 3.69, 36.06], [0.58, 0.91, 34.64], [0.3, 3.0, 34.05], [7.95, 0.07, 32.84], [0.93, 3.72, 31.86], [0.94, 1.34, 31.41], [3.2, 6.3, 52.62], [3.29, 4.1, 51.74], [4.41, 7.7, 51.43], [3.94, 4.84, 49.77], [3.81, 7.01, 49.4], [3.31, 4.12, 47.78], [4.47, 7.77, 47.29], [4.47, 5.48, 46.43], [1.61, 4.49, 45.09], [3.9, 4.8, 44.23], [3.89, 7.1, 43.74], [3.22, 3.98, 42.12], [4.5, 7.78, 41.74], [3.83, 4.66, 40.12], [3.82, 6.96, 39.62], [6.1, 7.28, 38.77], [3.25, 6.28, 37.43], [3.24, 3.99, 36.57], [4.41, 7.66, 36.13], [3.89, 4.81, 34.51], [3.81, 6.97, 34.15], [3.17, 4.18, 32.53], [4.59, 7.77, 32.23], [4.49, 5.45, 31.37], [0.91, 8.29, 52.62], [1.0, 6.08, 51.74], [2.12, 9.68, 51.43], [1.65, 6.83, 49.77], [1.52, 8.99, 49.4], [1.02, 6.1, 47.78], [2.18, 9.75, 47.29], [2.18, 7.46, 46.43], [7.33, 6.47, 45.09], [1.61, 6.78, 44.23], [1.6, 9.08, 43.74], [0.93, 5.97, 42.12], [2.21, 9.76, 41.74], [1.54, 6.64, 40.12], [1.53, 8.95, 39.62], [3.81, 9.26, 38.77], [0.96, 8.27, 37.43], [0.95, 5.97, 36.57], [2.13, 9.63, 36.06], [1.64, 6.8, 34.4], [1.54, 8.96, 34.01], [0.98, 6.03, 32.35], [2.16, 9.74, 31.78], [1.35, 7.62, 30.8]], "largest_force_eV_per_A": 0.051}, "notes_on_the_results": {"warnings": ["Alone, the slab of AlAs has states deep in its gap, as a face that isn't fully reconstructed does. Its bare levels, the dipole and the work may therefore be far from a real surface's, and so may the line-up where the crystals hardly bond.", "The joined cell has next to no gap in r²SCAN, so the offsets depend on how the states there are filled.", "Alone, the slab of AlAs has rearranged, moving an atom of As by 2.4 Å. Its bare levels are that slab's, and the work is measured against it."]}, "run_times": ["structure search with the learned potential PET-MAD and D3 (280 atoms): 345 s on 16 vCPUs (Intel Xeon).", "r²SCAN+rVV10 potentials and edges of a bulk crystal in our DFT code, 2 runs (2 to 16 atoms): 4 s each on 16 vCPUs (AMD EPYC).", "HSE06 band edges of a bulk crystal in our DFT code, 2 runs (2 to 16 atoms): 6 to 11 s each on 16 vCPUs (AMD EPYC).", "r²SCAN+rVV10 relaxation of a slab in our DFT code, 5 runs (112 to 280 atoms): 148 to 3,215 s each on 16 vCPUs (Intel Xeon).", "r²SCAN+rVV10 single point of a slab in our DFT code (280 atoms): 376 s on 60 vCPUs (Intel Xeon).", "r²SCAN+rVV10 single point of a slab in our DFT code, 4 runs (112 to 280 atoms): 129 to 1,243 s each on 16 vCPUs (AMD EPYC, Intel Xeon)."]}